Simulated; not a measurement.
{"step": "SiH3Cl* → SiH2Cl* + H*", "face": "tetragonal WSi₂(112)", "method": "r²SCAN+rVV10 single points in two plane-wave PAW programs, our DFT code and VASP 6.6.1 (at 600 eV, mostly on its GW or hard potentials, with real-space projectors and from a rough start in RPBE), on a saddle and the minima on its two sides, as rev-vdW-DF2 made them from a learned potential's path. They share the slab of 84 atoms, the k-mesh and the smearing. Both values are without spin, so that they can be compared. rev-vdW-DF2 found no moment at the saddle, though r²SCAN may have a lower, magnetic state. The minima needn't be the lowest states of the reactants and products, and a star marks what is adsorbed. This tests the programs, and says nothing of the functional's own error.", "bonded": {"before": "no bond to the slab", "top": "Si to 1 Si", "after": "Si to 2 Si; H to 1 Si (×2)"}, "top_above_the_minimum_before_it_eV": {"our DFT code": 0.247, "VASP": 0.256, "difference": "0.009 eV, 3.6% of their mean size"}, "top_above_the_minimum_after_it_eV": {"our DFT code": 0.822, "VASP": 0.821, "difference": "0.001 eV, 0.1% of their mean size"}, "run_times": ["r²SCAN+rVV10 single point on a slab in our DFT code, with a search for lower electronic states, 3 runs (89 atoms): 122 to 145 s each on 16 vCPUs (AMD EPYC)."]}